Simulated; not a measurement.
{"reaction": "CH3CH2OH + SiH(NH2)3 → H2 + Si(NH2)3(OCH2CH3)", "site": "SiH(NH2)3 stands for a hydride on nitride. The surface is silicon nitride.", "what": "Exchange. It breaks H–O and Si–H, and makes H–H and Si–O.", "about": "In area-selective deposition, unwanted growth often starts at a few sites or flaws of the surface that should stay bare. This is one first reaction at such a site, of a precursor, a fragment of one, an inhibitor, a co-reactant or a by-product. The second reactant is a small molecule that stands for one site of a surface, and its other groups only cap the bonds that would go on into the solid. It's free in the gas, so it lacks the solid's stiffness, crowding and neighbouring sites, and a cap that bends round and binds can set a value or a trend. Each molecule is taken as a monomer, though some dimerise, as many of Al's do. The entropies and rates are those of two free molecules, so they don't give a chance of sticking to a surface. The reaction was listed by rule, so the same pair may react faster in another way, and its molecules may never have been made. A complex may be held by a cap, and needn't be the lowest. Formulas show which atoms were joined at the start, and no multiple bonds.", "method": {"program": "PySCF 2.15.1, in Gaussian basis sets with density fitting. Elements beyond Kr have scalar-relativistic core potentials, and lighter ones no relativity.", "search": "The learned potential OrbMol-v2 searched each molecule's shapes, conformers and spins. It sought the path from random guesses with the bonds half made, and by drawing the free molecules together, and followed each saddle down on both sides. Isomers of one complex are taken to interconvert freely.", "structures": "The lowest few forms of each molecule and the lowest path's saddles were relaxed in ωB97X-D3(BJ), in def2-TZVP with def2-SVP on C and H. So were that path's intermediates, and the reactants' complex and the deepest one where the potential binds them by over 34 kJ/mol, in one whole spin. That functional also gave the harmonic vibrations (by finite differences), the dipoles, the Mayer bond orders and the Hirshfeld charges, whose free atoms are spherical, spin-restricted Hartree–Fock ones.", "energies": "Single points on those structures in def2-TZVPD, with no counterpoise correction. ωB97M-V is the main method, and each molecule has the spin that is lowest in it. Open shells are unrestricted, and so is a singlet saddle, pair's complex or molecule with a partly filled d shell, where ωB97X-D3(BJ) finds that lower. Those states were tested for stability only in that functional, from which the others start. The d⁰ molecules of Cr, Ru and Os were tested too, unless a doubt says otherwise, but are taken as open shells only where all four functionals prefer that by 8 kJ/mol or more, since exact exchange favours it. Other singlet molecules are restricted and untested. r²SCAN has no exact exchange, and usually puts barriers too low. Spin–orbit coupling is left out, but for the levels of free O, OH and halogen atoms, which are from separate first-order PBE0 runs in our DFT code.", "CCSD(T)": "On restricted Hartree–Fock orbitals with a frozen core, in def2-TZVPP, plus MP2's change on going to def2-QZVPP. It isn't extrapolated to a complete basis. Transition metals' outer s and p shells, and the d shells of Ga to Br and In to I, are correlated in these valence bases with no counterpoise correction, which overbinds their saddles and complexes (by up to 26 kJ/mol, or 39%, in a few tests in MP2).", "thermal_terms": "Ideal gases at 1 bar, of rigid rotors with unscaled harmonic vibrations, each in one conformer. The entropy of modes under about 100 cm⁻¹ is damped by Grimme's formula. All the methods share these terms.", "rates": "Transition-state theory from the free reactants over each saddle, with Eckart's tunnelling. That is in series with their meeting, as hard spheres 5 Å across, and with the products' parting, by detailed balance with such a meeting (or for a single product, with its falling apart at kT/h). They're forward rates, in the limit of high pressure, with any complex in a steady state. An error of 10 kJ/mol changes one eightfold at 300 °C. The shared entropies' error can be tenfold too, and isn't in the spread."}, "known_errors": ["Against measurements on small molecules, ωB97M-V missed three of our five marks. Its reaction enthalpies are off by 7 kJ/mol on average (8%) in 27 cases with no transition metal, which passed, and by 20 (24%) in 14 with one, which missed. Its 16 rates of abstraction are off threefold on average, which passed. Its 12 other rates are off twentyfold, and their changes between like cases by 106%, which missed. The worst are its only two of transition metals: Ti(NMe2)4 with NH3 is ten million times too slow, for no known reason, and Fe(CO)4 with H2, which changes spin, 20,000 times too fast. Its 20 activation energies are off by 7 kJ/mol (42%), which missed. In that order CCSD(T), which lacks that Ti case, is off by 6%, 16%, elevenfold, eightfold and 21%. Four more cases have no calculated rate. Nearly all the rates are of silanes and germanes, and none is of Mo, W, Ru, Rh or Ir, nor of an exchange between centres, a silylation, an addition to an oxo or a transfer of O.", "In 47 random cases with a rate, most of them small, a separate search from other random starts gave one over ten times higher in 1 (2%), by 300,000 times, and over ten times lower in 2.", "DFT refines only the potential's lowest saddle for a stage, unless that fails. ", "No site's model was checked against a measurement on a surface. So a small difference between two sites may be chance."], "molecules": {"CH3CH2OH": {"spin": "singlet", "reacting_bonds": ["H–O 0.96 Å, order 0.98"], "dipole_D": 1.66, "symmetry_number": 1}, "SiH(NH2)3": {"spin": "singlet", "reacting_bonds": ["Si–H 1.49 Å, order 0.95"], "charges_e": ["Si +0.42"], "dipole_D": 1.11, "symmetry_number": 1}, "H2": {"spin": "singlet", "reacting_bonds": ["H–H 0.76 Å, order 1.00"], "dipole_D": 0.0, "symmetry_number": 2}, "Si(NH2)3(OCH2CH3)": {"spin": "singlet", "reacting_bonds": ["Si–O 1.65 Å, order 1.14"], "charges_e": ["Si +0.48"], "dipole_D": 1.07, "symmetry_number": 1}}, "reaction_enthalpy_at_298_K_kJ_mol": {"ωB97M-V": -112.5, "PW6B95-D3(BJ)": -109.9, "PBE0-D3(BJ)": -104.3, "r²SCAN-D4": -116.7, "CCSD(T)": -112.5, "range": "12.4 kJ/mol, 11% of their mean size", "signs": "agree"}, "of_which_zero_point_kJ_mol": -18.3, "reaction_entropy_at_298_K_J_mol_K": -44.1, "ωB97M-V_reaction_free_energy_at_1_bar_kJ_mol": {"100 °C": -95.5, "200 °C": -90.7, "300 °C": -86.1, "400 °C": -81.7}, "paths": [{"whole_spin": "singlet", "tries": 224, "path": "The lowest found. A lower one may exist.", "stages": [{"saddle_between": "the reactants' complex and the products' complex, by descents on the potential, whose saddle is like this one", "imaginary_mode_cm-1": "976i", "enthalpy_over_the_free_reactants_at_298_K_kJ_mol": {"ωB97M-V": 99.2, "PW6B95-D3(BJ)": 101.8, "PBE0-D3(BJ)": 94.6, "r²SCAN-D4": 87.8, "CCSD(T)": 106.4, "range": "18.6 kJ/mol, 19% of their mean size", "signs": "agree"}, "of_which_zero_point_kJ_mol": -3.1, "entropy_at_298_K_J_mol_K": -180.2, "parting": ["H–O 1.10 Å, order 0.56", "Si–H 1.81 Å, order 0.53"], "forming": ["H–H 1.18 Å, order 0.37", "Si–O 1.87 Å, order 0.61"], "other_bonds_between_the_two": ["H–Si 1.92 Å, order 0.15"], "charge_on_the_first_reactants_atoms_e": 0.11, "structure_Å": "C 0.00 0.00 0.00; H -0.45 0.65 -0.77; H 1.09 0.03 -0.12; H -0.34 -1.03 -0.18; C -0.41 0.47 1.38; H -0.07 1.49 1.58; H -1.50 0.44 1.52; O 0.21 -0.36 2.39; H -0.31 -1.29 2.68; N 0.92 -0.90 5.19; H 0.92 -1.90 5.31; H 1.44 -0.40 5.90; Si -0.21 -0.11 4.19; H -0.73 -1.77 3.67; N 0.38 1.53 4.38; H 1.37 1.71 4.27; H -0.16 2.30 4.03; N -1.89 0.22 4.37; H -2.17 1.02 4.91; H -2.54 -0.54 4.42"}], "lowest_complexes_found": [{"what": "the reactants' complex", "enthalpy_over_the_free_reactants_at_298_K_kJ_mol": {"ωB97M-V": -27.1, "PW6B95-D3(BJ)": -25.7, "PBE0-D3(BJ)": -30.1, "r²SCAN-D4": -29.5, "range": "4.4 kJ/mol, 16% of their mean size", "signs": "agree"}, "entropy_at_298_K_J_mol_K": -152.9, "parting": ["H–O 0.98 Å, order 0.94", "Si–H 1.49 Å, order 0.96"], "forming": ["H–H 3.43 Å, order 0.00", "Si–O 3.60 Å, order 0.00"], "charge_on_the_first_reactants_atoms_e": -0.04}]}], "rates": {"°C": [100, 200, 300, 400], "log10_rate_constant_cm3_per_molecule_and_s": {"ωB97M-V": [-29.5, -26.6, -24.6, -23.2], "PW6B95-D3(BJ)": [-29.9, -26.8, -24.8, -23.4], "PBE0-D3(BJ)": [-28.8, -26.0, -24.2, -22.8], "r²SCAN-D4": [-27.9, -25.3, -23.6, -22.3], "CCSD(T)": [-30.5, -27.3, -25.2, -23.7], "range": [2.6, 2.0, 1.6, 1.4]}, "ωB97M-V_log10_chance_per_collision": [-20.1, -17.2, -15.3, -13.9], "ωB97M-V_limited_at_300_°C_by": "a saddle", "ωB97M-V_tunnelling_factor_at_the_highest_saddle": [2.0, 1.5, 1.3, 1.2]}, "run_times": ["search over shapes, conformers and spins, with the learned potential OrbMol-v2, 4 runs (2 to 18 atoms): 12 to 47 s each on 4 vCPUs (AMD EPYC, Intel Xeon).", "ωB97X-D3(BJ) relaxations and vibrations, and single points in four functionals, in PySCF, 2 runs (2 to 9 atoms): 8 to 112 s each on 4 vCPUs (AMD EPYC, Intel Xeon).", "ωB97X-D3(BJ) relaxations and vibrations, and single points in four functionals, in PySCF, 2 runs (11 to 18 atoms): 147 to 979 s each on 8 vCPUs (AMD EPYC).", "search for a reaction's path, with the learned potential OrbMol-v2, 2 runs (20 atoms): 539 to 695 s each on 16 vCPUs (AMD EPYC).", "ωB97X-D3(BJ) saddle search and vibrations, and single points in four functionals, in PySCF (20 atoms): 1,021 s on 8 vCPUs (AMD EPYC).", "ωB97X-D3(BJ) relaxation of a complex, its vibrations, and single points in four functionals, in PySCF (20 atoms): 1,027 s on 8 vCPUs (AMD EPYC).", "CCSD(T) in a triple-zeta basis, and MP2 in that and a quadruple-zeta one, in PySCF (20 atoms): 2,799 s on 32 vCPUs (AMD EPYC).", "CCSD(T) in a triple-zeta basis, and MP2 in that and a quadruple-zeta one, in PySCF, 2 runs (2 to 9 atoms): 4 to 73 s each on 4 vCPUs (AMD EPYC, Intel Xeon).", "CCSD(T) in a triple-zeta basis, and MP2 in that and a quadruple-zeta one, in PySCF (11 atoms): 273 s on 8 vCPUs (AMD EPYC).", "CCSD(T) in a triple-zeta basis, and MP2 in that and a quadruple-zeta one, in PySCF (18 atoms): 1,410 s on 16 vCPUs (AMD EPYC)."]}